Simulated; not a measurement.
{"material": "Pmmn Cu₃Sn(001) on P4/nmm LaSF(001)", "family": "metals on semiconductors and insulators", "design": {"substrate": "LaSF", "film": "Cu3Sn", "fit": 1}, "method": "One abrupt interface between two stoichiometric slabs in vacuum, at 0 K, with the film strained to the substrate. Indices are on the axes of each space group's standard setting. Each crystal was relaxed beforehand in r²SCAN+rVV10 in VASP. The learned potential PET-MAD ranked its faces and endings, and with D3 chose the arrangement, and but for magnetic metals and some other magnets set the film's thinning and inner displacements and each slab's far face, which DFT holds as they are. r²SCAN+rVV10 in our DFT code (PAW, 480 eV, dipole correction) relaxed up to 6 Å on each side of the interface, and the same atoms of each slab alone, for up to three pairs of endings. The values are those of the pair with the highest work of separation less the cost of its two cuts, which is the potential's less what the bare slabs gain in DFT. Band edges are those of the unstrained bulk crystals in HSE06, plus any spin–orbit shift from r²SCAN in VASP, lined up by the atoms' potentials in each slab's middle, and followed to the interface along any field there.", "check_against_measurements": {"summary": "The barriers were compared with published measurements on 249 pairs, whatever face was measured and with a pair's two barriers related by its measured gap, and were 0.45 eV off for electrons and 0.53 for holes (root mean square), with the largest misses on wide gaps. Their differences between two substrates under one metal beat predicting none, though for electrons only narrowly without the gaps of over 5 eV, but those between two metals on one substrate didn't: they were 0.44 eV off against 0.38, though 70% of those measured at 0.2 eV or more had the right sign. The works were compared with those of 62 pairs, mostly from liquid drops on ceramics or glass and then raised by 28% (the median by which the solid metals' calculated surface energies exceed their liquids' measured surface tensions), and were 0.76 J/m² too high on average, most of all on nitrides, SiC and diamond, and their differences were worse than predicting none (1.04 against 0.54 J/m²). The dipole is unchecked. Where two metals' barriers were calculated to differ by 0.65 eV or more, the measured difference was typically a third of that, so a ranking of metals is the calculation's, and may not hold in real contacts. The 25 electron barriers that were calculated at 0.6 eV or less, with 1.5 eV or more for holes, were 0.5 eV too low on average. About a fifth of the library was added after this comparison: most of its magnets, ordered alloys and semimetals, every crystal of over 24 atoms, and those with Pr, Nd or a noble gas. Eleven electron barriers with those metals, seven of them Cr's, were then 0.77 eV off, or 0.43 without Cr on BN, which was 2.2 eV too low. Three more were stopped unfinished.", "properties": {"electron barrier": {"bar": "missed, with an error in a change of substrate of 0.63 eV, against a bar of 0.40 and 1.31 for predicting no change", "least_change_taken_as_resolved": "0.65 eV"}, "hole barrier": {"bar": "missed, with an error in a change of substrate of 0.80 eV, against a bar of 0.40 and 1.71 for predicting no change", "least_change_taken_as_resolved": "0.8 eV"}}, "failed": {"a barrier's change between two metals on one substrate": "an error of 0.44 eV, against a bar of 0.40 and 0.38 for predicting no change", "work of separation": "an error in a change of 1.04 J/m², against a bar of 0.45 and 0.54 for predicting no change"}}, "known_limit": "Against measurements of liquid metals on crystals with a gap, this method's works of separation did worse than predicting no change. They are those of ideal, clean faces, and can be many times the measured ones, above all on diamond, SiC and nitrides.", "warnings": ["Nothing tests how far the two crystals would react in time, or whether this interface could be grown. Other faces, endings or oxygen contents can give very different values."], "caution": "Some of these results are doubtful; see the notes after them.", "substrate": {"formula": "LaSF", "space_group": "P4/nmm", "lattice_lengths_A": [4.039, 4.039, 6.932], "face": "(001)", "cells_in_the_ending": 1, "outer_planes_before_relaxing": "S, La at 0.8 Å, F₂ at 2.4 Å", "on_the_relaxed_bare_face": "each element's outermost atom lies at a depth of 0.0 Å for S, 0.9 Å for La and 2.5 Å for F", "hse06_gap_eV": 2.35, "r2scan_rvv10_gap_without_spin_orbit_coupling_eV": 1.82, "spin_orbit_coupling_included": true, "bare_ionisation_energy_eV": 7.01, "bare_electron_affinity_eV": 4.66}, "film": {"formula": "Cu3Sn", "space_group": "Pmmn", "lattice_lengths_A": [4.282, 5.459, 4.757], "face": "(001)", "cells_in_the_ending": 1, "outer_planes_before_relaxing": "CuSn, Cu₂ at 0.9 Å, Cu₂ at 2.4 Å", "on_the_relaxed_bare_face": "each element's outermost atom lies at a depth of 0.0 Å for Sn and 0.5 Å for Cu", "note": "The lattice lengths are the unstrained crystal's, and the bare levels the strained film's.", "bare_work_function_eV": 4.55}, "fit": "4 cells of Cu₃Sn(001) on 6 of LaSF(001), with [010] along [110], in 97.9 Å² and 204 atoms; the film is strained by +4.6% and +0.0% in the plane and −2.9% along its normal", "values": {"electron_barrier_eV": -0.05, "hole_barrier_eV": 2.41, "work_of_separation_J_per_m2": 0.6, "shortest_distance_across_A": 2.37, "interface_dipole_eV": -0.05}, "standard_errors": {"electron_barrier_eV": 0.2, "hole_barrier_eV": 0.2, "interface_dipole_eV": 0.2}, "definitions": {"electron_barrier_eV": "The substrate's conduction edge less the Fermi level.", "hole_barrier_eV": "The Fermi level less the substrate's valence edge.", "work_of_separation_J_per_m2": "The energy to part the interface into two relaxed slabs, with the film still strained.", "shortest_distance_across_A": "The shortest distance between an atom of the substrate and one of the film.", "interface_dipole_eV": "How far joining raises the film's levels against the substrate's, from where a common vacuum level puts them.", "standard_errors": "Rough allowances for tied endings, a field in a slab, charge in r²SCAN's bands or a semimetal's gap on the k-mesh. They aren't statistical, and leave out the method's own error."}, "search": ["the learned potential PET-MAD, with D3's dispersion, relaxed 32 placings, and has a work of separation of 0.75 J/m² for this one", "LaSF ends, before relaxing and in one cell of its face, in S, La at 0.8 Å, F₂ at 2.4 Å", "Cu₃Sn ends, before relaxing and in one cell of its face, in CuSn, Cu₂ at 0.9 Å, Cu₂ at 2.4 Å"], "other_endings": [], "bonding": "shortest distance across 2.37 Å (Cu–S, the film's atom first); contacts within 1.17 times their covalent radii and 0.7 Å of both atoms' shortest: Cu–S 2.0 per nm² at 2.37 Å, Sn–S 2.0 per nm² at 2.60 Å, Sn–La 2.0 per nm² at 3.45 Å, Cu–La 2.0 per nm² at 3.67 Å", "structure": {"cell_A": [[4.039, 4.039, 0.0], [-12.116, 12.116, 0.0], [0.0, 0.0, 48.0]], "symbols": "S La F F La S S La F F La S S La F F La S S La F F La S S La F F La S S La F F La S S La F F La S S La F F La S S La F F La S S La F F La S S La F F La S S La F F La S S La F F La S S La F F La S S La F F La S S La F F La S S La F F La S S La F F La S Sn Cu Cu Cu Cu Cu Cu Sn Sn Cu Cu Cu Cu Cu Cu Sn Sn Cu Cu Cu Cu Cu Cu Sn Sn Cu Cu Cu Cu Cu Cu Sn Sn Cu Cu Cu Cu Cu Cu Sn Sn Cu Cu Cu Cu Cu Cu Sn Sn Cu Cu Cu Cu Cu Cu Sn Sn Cu Cu Cu Cu Cu Cu Sn Sn Cu Cu Cu Cu Cu Cu Sn Sn Cu Cu Cu Cu Cu Cu Sn Sn Cu Cu Cu Cu Cu Cu Sn Sn Cu Cu Cu Cu Cu Cu Sn", "substrate_atoms": 108, "positions_from_the_learned_potential_A": [[-6.06, 8.08, 7.24], [-8.07, 10.09, 8.14], [-8.07, 8.07, 9.75], [-6.06, 10.09, 9.75], [-6.06, 8.08, 11.36], [-8.08, 10.1, 12.18], [-6.06, 8.08, 14.29], [-8.08, 10.1, 15.11], [-8.08, 8.08, 16.7], [-6.06, 10.1, 16.7], [-6.06, 8.08, 18.29], [-8.08, 10.1, 19.11], [-6.06, 8.08, 21.22], [-8.07, 10.09, 22.01], [-4.05, 12.09, 23.67], [-6.03, 10.11, 23.67], [-6.02, 8.04, 25.16], [-8.08, 10.1, 25.95], [-6.06, 12.12, 7.24], [-8.07, 14.13, 8.14], [-8.07, 12.11, 9.75], [-6.06, 14.13, 9.75], [-6.06, 12.11, 11.36], [-8.08, 14.14, 12.18], [-6.06, 12.12, 14.29], [-8.08, 14.14, 15.11], [-8.08, 12.12, 16.7], [-6.06, 14.14, 16.7], [-6.06, 12.12, 18.29], [-8.08, 14.14, 19.11], [-6.06, 12.12, 21.22], [-8.07, 14.13, 22.0], [-8.07, 12.14, 23.67], [-6.08, 14.13, 23.67], [-6.05, 12.11, 25.24], [-8.07, 14.14, 26.25], [-2.02, 4.04, 7.24], [-4.03, 6.05, 8.14], [-4.03, 4.03, 9.75], [-2.02, 6.05, 9.75], [-2.02, 4.04, 11.36], [-4.04, 6.06, 12.18], [-2.02, 4.04, 14.29], [-4.04, 6.06, 15.11], [-4.04, 4.04, 16.7], [-2.02, 6.06, 16.7], [-2.02, 4.04, 18.29], [-4.04, 6.06, 19.11], [-2.02, 4.04, 21.22], [-4.04, 6.06, 22.02], [-0.02, 8.05, 23.65], [-1.98, 6.08, 23.65], [-2.05, 4.07, 25.16], [-4.03, 6.05, 26.01], [-2.02, 8.08, 7.24], [-4.03, 10.09, 8.14], [-4.03, 8.07, 9.75], [-2.02, 10.09, 9.75], [-2.02, 8.08, 11.36], [-4.04, 10.1, 12.18], [-2.02, 8.08, 14.29], [-4.04, 10.1, 15.11], [-4.04, 8.08, 16.7], [-2.02, 10.1, 16.7], [-2.02, 8.08, 18.29], [-4.04, 10.1, 19.11], [-2.02, 8.08, 21.22], [-4.03, 10.09, 22.0], [-4.01, 8.1, 23.66], [-2.04, 10.07, 23.65], [-2.01, 8.08, 25.31], [-4.02, 10.09, 26.2], [-10.09, 12.12, 7.24], [0.0, 2.01, 8.14], [-12.11, 12.11, 9.75], [-10.09, 14.13, 9.75], [-10.09, 12.11, 11.36], [-0.0, 2.02, 12.18], [-10.1, 12.12, 14.29], [-0.0, 2.02, 15.11], [0.0, 0.0, 16.7], [2.02, 2.02, 16.7], [-10.1, 12.12, 18.29], [-0.0, 2.02, 19.11], [-10.1, 12.12, 21.22], [0.0, 2.02, 22.01], [-8.07, 16.12, 23.67], [-10.06, 14.13, 23.67], [-10.09, 12.12, 25.21], [0.01, 2.02, 25.95], [2.02, 4.04, 7.24], [0.0, 6.05, 8.14], [0.01, 4.03, 9.75], [2.02, 6.05, 9.75], [2.02, 4.04, 11.36], [0.0, 6.06, 12.18], [2.02, 4.04, 14.29], [0.0, 6.06, 15.11], [-0.0, 4.04, 16.7], [2.02, 6.06, 16.7], [2.02, 4.04, 18.29], [0.0, 6.06, 19.11], [2.02, 4.04, 21.22], [-0.0, 6.06, 22.0], [0.02, 4.06, 23.67], [2.0, 6.04, 23.66], [2.02, 4.04, 25.24], [0.0, 6.08, 26.2], [-5.01, 11.13, 40.76], [-7.03, 9.12, 40.31], [-4.51, 8.61, 39.91], [-6.52, 6.59, 39.91], [-5.96, 10.19, 38.36], [-4.06, 12.09, 38.36], [-3.5, 9.62, 37.77], [-5.52, 7.6, 37.64], [-5.01, 11.14, 36.07], [-7.03, 9.12, 35.94], [-4.52, 8.6, 35.28], [-6.52, 6.6, 35.28], [-6.01, 10.13, 33.79], [-8.05, 8.1, 33.79], [-3.49, 9.62, 33.14], [-5.5, 7.58, 32.99], [-5.01, 11.14, 31.52], [-7.0, 9.09, 31.35], [-4.47, 8.64, 30.66], [-2.52, 10.59, 30.66], [-5.98, 10.2, 29.25], [-4.07, 12.11, 29.26], [-3.52, 9.64, 28.45], [-5.52, 7.61, 28.47], [-8.04, 14.16, 40.76], [-10.06, 12.14, 40.31], [-7.54, 11.64, 39.91], [-9.55, 9.62, 39.91], [-8.99, 13.21, 38.36], [-7.09, 15.11, 38.36], [-6.53, 12.65, 37.77], [-8.55, 10.63, 37.64], [-8.04, 14.17, 36.07], [-10.06, 12.14, 35.94], [-7.55, 11.63, 35.28], [-9.55, 9.63, 35.28], [-9.04, 13.16, 33.79], [-11.08, 11.13, 33.79], [-6.55, 12.68, 33.15], [-8.54, 10.62, 33.09], [-8.04, 14.17, 31.33], [-10.05, 12.16, 31.42], [-7.59, 11.6, 30.84], [-9.51, 9.68, 30.82], [-9.11, 13.09, 29.1], [-10.98, 11.22, 29.12], [-6.53, 12.66, 28.84], [-8.47, 10.57, 28.49], [1.04, 5.08, 40.76], [-0.97, 3.06, 40.31], [1.55, 2.55, 39.91], [-0.46, 0.53, 39.91], [0.1, 4.13, 38.36], [2.0, 6.03, 38.36], [2.56, 3.56, 37.77], [0.54, 1.54, 37.64], [1.04, 5.08, 36.07], [-0.97, 3.06, 35.94], [1.54, 2.55, 35.28], [-0.46, 0.54, 35.28], [0.04, 4.08, 33.79], [-1.99, 2.04, 33.79], [2.59, 3.54, 33.15], [0.53, 1.55, 33.09], [1.05, 5.08, 31.52], [-1.0, 3.09, 31.36], [1.51, 2.5, 30.83], [-0.41, 0.59, 30.82], [0.11, 4.1, 29.25], [2.02, 6.02, 29.26], [2.56, 3.56, 28.84], [0.48, 1.61, 28.48], [-1.99, 8.11, 40.76], [-4.0, 6.09, 40.31], [-1.48, 5.58, 39.91], [-3.49, 3.56, 39.91], [-2.93, 7.16, 38.36], [-1.03, 9.06, 38.36], [-0.47, 6.59, 37.77], [-2.49, 4.57, 37.64], [-1.98, 8.11, 36.07], [-4.0, 6.09, 35.94], [-1.49, 5.57, 35.28], [-3.49, 3.57, 35.28], [-2.99, 7.11, 33.79], [-5.02, 5.07, 33.79], [-0.47, 6.59, 33.14], [-2.51, 4.59, 33.0], [-1.98, 8.1, 31.51], [-4.0, 6.09, 31.18], [-1.46, 5.62, 30.66], [-3.53, 3.54, 30.66], [-2.89, 7.2, 29.13], [-1.08, 9.01, 29.14], [-0.44, 6.56, 28.46], [-2.48, 4.57, 28.46]], "relaxed_positions_A": [[-6.06, 8.08, 7.24], [-8.07, 10.09, 8.14], [-8.07, 8.07, 9.75], [-6.06, 10.09, 9.75], [-6.06, 8.08, 11.36], [-8.08, 10.1, 12.18], [-6.06, 8.08, 14.29], [-8.08, 10.1, 15.11], [-8.08, 8.08, 16.7], [-6.06, 10.1, 16.7], [-6.06, 8.08, 18.29], [-8.08, 10.1, 19.11], [-6.06, 8.08, 21.22], [-8.07, 10.1, 22.01], [-4.05, 12.11, 23.66], [-6.05, 10.11, 23.66], [-6.02, 8.04, 25.15], [-8.09, 10.11, 25.94], [-6.06, 12.12, 7.24], [-8.07, 14.13, 8.14], [-8.07, 12.11, 9.75], [-6.06, 14.13, 9.75], [-6.06, 12.11, 11.36], [-8.08, 14.14, 12.18], [-6.06, 12.12, 14.29], [-8.08, 14.14, 15.11], [-8.08, 12.12, 16.7], [-6.06, 14.14, 16.7], [-6.06, 12.12, 18.29], [-8.08, 14.14, 19.11], [-6.06, 12.12, 21.22], [-8.08, 14.14, 22.01], [-8.07, 12.14, 23.64], [-6.07, 14.13, 23.65], [-6.05, 12.12, 25.22], [-8.07, 14.14, 26.2], [-2.02, 4.04, 7.24], [-4.03, 6.05, 8.14], [-4.03, 4.03, 9.75], [-2.02, 6.05, 9.75], [-2.02, 4.04, 11.36], [-4.04, 6.06, 12.18], [-2.02, 4.04, 14.29], [-4.04, 6.06, 15.11], [-4.04, 4.04, 16.7], [-2.02, 6.06, 16.7], [-2.02, 4.04, 18.29], [-4.04, 6.06, 19.11], [-2.02, 4.04, 21.22], [-4.04, 6.06, 22.04], [-0.01, 8.04, 23.62], [-1.98, 6.07, 23.62], [-2.05, 4.08, 25.15], [-4.04, 6.06, 25.92], [-2.02, 8.08, 7.24], [-4.03, 10.09, 8.14], [-4.03, 8.07, 9.75], [-2.02, 10.09, 9.75], [-2.02, 8.08, 11.36], [-4.04, 10.1, 12.18], [-2.02, 8.08, 14.29], [-4.04, 10.1, 15.11], [-4.04, 8.08, 16.7], [-2.02, 10.1, 16.7], [-2.02, 8.08, 18.29], [-4.04, 10.1, 19.11], [-2.02, 8.08, 21.22], [-4.03, 10.09, 22.01], [-4.02, 8.12, 23.62], [-2.05, 10.08, 23.62], [-2.01, 8.08, 25.31], [-4.03, 10.1, 26.15], [-10.09, 12.12, 7.24], [0.0, 2.01, 8.14], [-12.11, 12.11, 9.75], [-10.09, 14.13, 9.75], [-10.09, 12.11, 11.36], [0.0, 2.02, 12.18], [-10.1, 12.12, 14.29], [0.0, 2.02, 15.11], [0.0, 0.0, 16.7], [2.02, 2.02, 16.7], [-10.1, 12.12, 18.29], [0.0, 2.02, 19.11], [-10.1, 12.12, 21.22], [-0.0, 2.02, 22.01], [-8.08, 16.14, 23.65], [-10.07, 14.14, 23.64], [-10.09, 12.12, 25.18], [0.02, 2.01, 25.94], [2.02, 4.04, 7.24], [0.0, 6.05, 8.14], [0.01, 4.03, 9.75], [2.02, 6.05, 9.75], [2.02, 4.04, 11.36], [0.0, 6.06, 12.18], [2.02, 4.04, 14.29], [0.0, 6.06, 15.11], [0.0, 4.04, 16.7], [2.02, 6.06, 16.7], [2.02, 4.04, 18.29], [0.0, 6.06, 19.11], [2.02, 4.04, 21.22], [-0.0, 6.06, 22.01], [0.02, 4.05, 23.66], [2.02, 6.04, 23.66], [2.02, 4.04, 25.22], [0.01, 6.07, 26.15], [-5.02, 11.13, 40.81], [-7.03, 9.11, 40.36], [-4.51, 8.61, 39.97], [-6.53, 6.59, 39.97], [-5.97, 10.18, 38.42], [-4.07, 12.08, 38.42], [-3.5, 9.62, 37.83], [-5.52, 7.6, 37.69], [-5.02, 11.13, 36.12], [-7.04, 9.11, 36.0], [-4.52, 8.6, 35.34], [-6.52, 6.6, 35.34], [-6.02, 10.13, 33.85], [-8.05, 8.1, 33.85], [-3.5, 9.62, 33.19], [-5.5, 7.58, 33.02], [-5.03, 11.15, 31.54], [-7.01, 9.09, 31.37], [-4.45, 8.66, 30.67], [-2.55, 10.57, 30.68], [-5.98, 10.18, 29.25], [-4.06, 12.1, 29.26], [-3.52, 9.63, 28.42], [-5.5, 7.58, 28.53], [-8.05, 14.16, 40.81], [-10.06, 12.14, 40.36], [-7.54, 11.63, 39.97], [-9.55, 9.62, 39.97], [-8.99, 13.21, 38.42], [-7.09, 15.11, 38.42], [-6.53, 12.65, 37.83], [-8.55, 10.63, 37.69], [-8.05, 14.16, 36.12], [-10.06, 12.14, 36.0], [-7.55, 11.63, 35.34], [-9.55, 9.63, 35.34], [-9.05, 13.16, 33.85], [-11.08, 11.13, 33.85], [-6.56, 12.68, 33.22], [-8.54, 10.62, 33.11], [-8.04, 14.17, 31.38], [-10.06, 12.15, 31.48], [-7.6, 11.6, 30.81], [-9.52, 9.68, 30.81], [-9.15, 13.06, 29.18], [-10.98, 11.23, 29.18], [-6.52, 12.64, 28.83], [-8.48, 10.56, 28.48], [1.04, 5.07, 40.81], [-0.97, 3.05, 40.36], [1.55, 2.55, 39.97], [-0.47, 0.53, 39.97], [0.09, 4.12, 38.42], [1.99, 6.03, 38.42], [2.56, 3.56, 37.83], [0.54, 1.54, 37.69], [1.04, 5.08, 36.12], [-0.98, 3.06, 36.0], [1.54, 2.54, 35.34], [-0.46, 0.54, 35.34], [0.04, 4.07, 33.85], [-2.0, 2.04, 33.85], [2.58, 3.54, 33.22], [0.53, 1.55, 33.11], [1.06, 5.06, 31.54], [-1.0, 3.08, 31.37], [1.51, 2.49, 30.81], [-0.41, 0.57, 30.81], [0.08, 4.11, 29.26], [2.01, 6.03, 29.26], [2.54, 3.57, 28.83], [0.46, 1.61, 28.48], [-1.99, 8.1, 40.81], [-4.0, 6.08, 40.36], [-1.48, 5.58, 39.97], [-3.5, 3.56, 39.97], [-2.94, 7.15, 38.42], [-1.04, 9.05, 38.42], [-0.47, 6.59, 37.83], [-2.49, 4.57, 37.69], [-1.99, 8.11, 36.12], [-4.01, 6.08, 36.0], [-1.49, 5.57, 35.34], [-3.49, 3.57, 35.34], [-2.99, 7.1, 33.85], [-5.02, 5.07, 33.85], [-0.47, 6.59, 33.19], [-2.51, 4.59, 33.02], [-1.99, 8.1, 31.54], [-4.01, 6.08, 31.14], [-1.43, 5.64, 30.67], [-3.56, 3.51, 30.67], [-2.87, 7.22, 29.12], [-1.11, 8.98, 29.12], [-0.46, 6.57, 28.42], [-2.52, 4.59, 28.53]], "largest_force_eV_per_A": 0.015}, "notes_on_the_results": {"warnings": ["The Fermi level has reached r²SCAN's own conduction band, whose carriers hold it back, so the barriers are less sure. The edges are read just behind the relaxed atoms.", "A negative barrier's size isn't reliable, since the edges were corrected after the charge had settled, and the k-mesh misses the band's extremum. It means that there is little or no barrier, and that the other is about the gap."]}, "run_times": ["structure search with the learned potential PET-MAD and D3 (204 atoms): 361 s on 16 vCPUs (AMD EPYC).", "r²SCAN+rVV10 potentials and edges of a bulk crystal in our DFT code (6 atoms): 9 s on 16 vCPUs (Intel Xeon).", "HSE06 band edges of a bulk crystal in our DFT code (6 atoms): 19 s on 16 vCPUs (Intel Xeon).", "r²SCAN+rVV10 relaxation of a slab in our DFT code, 3 runs (96 to 204 atoms): 140 to 1,142 s each on 16 vCPUs (AMD EPYC, Intel Xeon).", "r²SCAN+rVV10 single point of a slab in our DFT code (204 atoms): 304 s on 60 vCPUs (AMD EPYC).", "r²SCAN+rVV10 single point of a slab in our DFT code, 2 runs (96 to 108 atoms): 50 to 162 s each on 16 vCPUs (AMD EPYC)."]}